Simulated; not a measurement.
{"formula": "AgAl(SeO3)2", "space_group": "Pna2_1", "property": "effective masses", "method": {"name": "r²SCAN without spin–orbit coupling or phonons, as the bare bands' conductivity masses, averaged over each edge's carriers at 300 K", "program": "The DFT code and BoltzTraP2 26.3.1", "known_error": "We have no test on bands as narrow as its holes', whose masses depend strongly on the functional, and whose real carriers often hop as small polarons, while in our tests the electrons' masses of 12 semiconductors were 8% off HSE06's."}, "notes": ["A carrier's mass is the harmonic mean over directions.", "The distance to the next band is the least at one k-point, among the states within 0.1 eV of the edge.", "Coordinates of k are in the reciprocal axes of the conventional cell.", "The remaining notes are on the crystal's structure and ground state.", "r²SCAN puts Cu's and Ag's filled d levels too high, so such a compound's gap is typically 0.8 to 1.5 eV too narrow, and can close."], "caution": "Some of these results are doubtful; see the notes after them.", "structure": {"cell": {"a": 13.687, "b": 5.151, "c": 7.535}, "sites": [["Ag", "4a", 0.12, 0.1153, 0], ["Al", "4a", 0.126, 0.7883, 0.4899], ["Se", "4a", 0.0332, 0.3024, 0.6807], ["Se", "4a", 0.2166, 0.2702, 0.3017], ["O", "4a", 0.0176, 0.58, 0.5612], ["O", "4a", 0.0405, 0.0804, 0.5113], ["O", "4a", 0.0838, 0.7555, 0.2461], ["O", "4a", 0.1666, 0.8236, 0.7337], ["O", "4a", 0.211, 0.4936, 0.4714], ["O", "4a", 0.2326, 0.9925, 0.4172]], "relaxed_in": "r²SCAN", "starting_structure": "a guess, made by putting other elements into another crystal's structure, and relaxing or resizing it with learned potentials"}, "values": {"electron_mass_mₑ": 1.2, "electron_masses_by_direction_mₑ": {"along c": 0.87, "along b": 1.4, "along a": 1.5}, "electron_density_of_states_mass_mₑ": 1.2, "effective_density_of_conduction_states_at_300_K_per_cm3": 3.2e+19, "conduction_bottom_at": "Γ", "distance_to_the_next_conduction_band_eV": 0.06, "hole_mass_mₑ": 3.7, "hole_masses_by_direction_mₑ": {"along b": 3.0, "along c": 3.6, "along a": 5.2}, "hole_density_of_states_mass_mₑ": 4.9, "effective_density_of_valence_states_at_300_K_per_cm3": 2.7e+20, "valence_top_at": "near k = (0.5, 0.5, 0.26)", "distance_to_the_next_valence_band_eV": 0.0}, "ground_state": {"method": "r²SCAN", "program": "dft", "energy_above_hull_meV_per_atom": 0, "magnetic_order": "none"}, "notes_on_the_results": {"notes": ["A check of the slopes at some points suggests that the interpolation makes the holes about 8% too heavy."]}, "run_times": {"this_property": ["r²SCAN single point with band energies, 6 runs (40 atoms, 24 k-points): from 25 s (bands at 30 k-points) to 3.7 min (bands at 320 k-points) on 16 vCPUs (AMD EPYC), summing to 12 min.", "r²SCAN single point with band energies (40 atoms, 24 k-points, bands at 1 k-point): 29 s on 4 vCPUs (AMD EPYC).", "BoltzTraP2, band interpolation and Boltzmann transport (40 atoms, 9 bands, 463 irreducible k-points): 8 s on 4 vCPUs (Intel Xeon).", "Together these used 3.1 vCPU-hours."]}}